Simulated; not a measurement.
{"material": "amorphous Si₅₉Ta₃₆Sr₅ oxynitride with 22% N", "family": "silicate, aluminate and oxynitride glasses", "design": {"Al": 0, "Mg": 0, "Sr": 5, "La": 0, "Y": 0, "Sc": 0, "Ta": 36, "Ti": 0, "nitrogen": 22}, "nominal_atomic_percent": {"Si": 20.21, "Ta": 12.33, "Sr": 1.71, "O": 51.28, "N": 14.46}, "method": "One small cell of this glass, which a learned potential quenched from the melt. r²SCAN in the DFT code relaxed the atoms without spin, in a cell whose volume the potential had set, and HSE06 was run on the result. A gap lies between a cell's highest filled and lowest empty levels at Γ, so tail and defect states count. The formation energy is from the elements' crystals and O₂ and N₂ molecules, with no correction. The quench is many orders of magnitude faster than any real melt's, and the glass has no hydrogen or pores, so a deposited film may be denser or lighter. This composition may crystallise, unmix or lose nitrogen when it is really melted.", "check_against_measurements": "None of these values has been checked against measurements.", "atoms_in_the_cell": {"N": 12, "O": 41, "Si": 16, "Sr": 2, "Ta": 10}, "shows_crystalline_order": false, "formation_energy_ev_per_atom": -2.464, "r2scan_gap_ev": 2.487, "hse06_gap_ev": 3.343, "relaxation": {"converged": true, "steps": 9, "energy_change_ev": -0.318, "largest_force_left_ev_per_angstrom": 0.037}, "structure_from_the_learned_potential": {"cubic_cell_side_angstrom": 10.616, "positions_angstrom": {"N": [[7.942, 4.927, 3.623], [6.179, 9.453, 0.027], [7.795, 1.562, 0.099], [5.014, 5.216, 3.207], [9.966, 5.683, 5.511], [1.685, 6.541, 8.406], [4.625, 0.413, 2.111], [10.113, 7.856, 8.841], [3.256, 10.027, 5.008], [10.087, 10.513, 9.956], [2.02, 10.249, 2.505], [6.058, 7.022, 1.424]], "O": [[6.246, 2.69, 1.501], [8.599, 7.973, 3.906], [1.168, 8.116, 0.256], [7.447, 1.357, 6.299], [2.578, 2.343, 3.347], [3.457, 2.967, 0.578], [0.273, 6.63, 3.179], [7.179, 9.351, 5.583], [0.262, 5.511, 10.328], [10.237, 8.61, 6.429], [7.234, 6.881, 9.975], [4.426, 8.15, 6.713], [4.292, 5.507, 7.37], [10.287, 8.968, 2.345], [1.978, 0.675, 0.272], [5.918, 7.755, 4.01], [7.458, 4.665, 1.03], [8.896, 6.883, 1.454], [4.902, 1.306, 9.91], [10.256, 2.673, 10.57], [6.249, 2.722, 4.406], [0.005, 0.478, 7.123], [3.775, 7.743, 2.713], [5.8, 3.692, 9.826], [1.434, 4.492, 4.153], [7.954, 9.96, 7.929], [8.269, 3.832, 9.476], [9.649, 5.411, 7.978], [5.604, 3.291, 6.904], [2.664, 9.03, 8.203], [2.556, 1.022, 7.322], [0.611, 2.964, 8.016], [5.422, 0.052, 7.154], [3.224, 3.523, 5.816], [3.571, 3.289, 8.523], [7.48, 6.583, 5.821], [7.911, 3.986, 6.153], [4.651, 7.334, 9.585], [10.104, 0.752, 1.689], [1.068, 2.141, 5.487], [1.569, 6.771, 5.633]], "Si": [[9.641, 7.553, 2.714], [9.476, 1.257, 0.265], [4.379, 2.859, 9.854], [7.194, 3.25, 0.075], [5.15, 6.835, 2.856], [6.967, 10.474, 6.738], [7.271, 7.909, 4.852], [1.092, 1.694, 7.098], [0.717, 5.874, 4.543], [2.108, 3.146, 4.691], [0.678, 7.019, 9.757], [6.806, 2.791, 5.915], [8.383, 5.259, 5.174], [5.91, 7.832, 10.53], [4.098, 3.907, 7.111], [7.512, 6.3, 0.905]], "Sr": [[6.92, 5.397, 8.061], [0.282, 10.245, 4.528]], "Ta": [[0.719, 9.912, 0.934], [9.782, 9.657, 8.224], [2.985, 1.43, 1.708], [6.422, 4.023, 2.98], [0.117, 6.847, 7.049], [3.636, 9.593, 3.207], [10.186, 4.071, 9.25], [6.051, 0.573, 0.6], [3.64, 10.048, 6.876], [3.507, 7.24, 8.07]]}}, "structure_relaxed_by_dft": {"cubic_cell_side_angstrom": 10.616, "positions_angstrom": {"N": [[7.896, 4.948, 3.627], [6.195, 9.489, 0.058], [7.813, 1.569, 0.09], [4.98, 5.215, 3.181], [9.963, 5.659, 5.487], [1.662, 6.557, 8.36], [4.602, 0.419, 2.119], [10.061, 7.818, 8.793], [3.176, 9.953, 5.054], [10.113, 10.463, 9.927], [2.041, 10.222, 2.541], [6.055, 7.07, 1.464]], "O": [[6.229, 2.686, 1.478], [8.585, 7.938, 3.891], [1.142, 8.16, 0.189], [7.442, 1.356, 6.289], [2.619, 2.333, 3.374], [3.529, 2.923, 0.578], [0.284, 6.615, 3.171], [7.208, 9.364, 5.573], [0.256, 5.527, 10.328], [10.253, 8.623, 6.414], [7.216, 6.906, 10.005], [4.447, 8.154, 6.759], [4.303, 5.503, 7.413], [10.32, 8.966, 2.388], [2.001, 0.631, 0.309], [5.897, 7.779, 4.045], [7.414, 4.693, 1.058], [8.899, 6.904, 1.451], [4.907, 1.257, 9.826], [10.294, 2.617, 10.458], [6.205, 2.73, 4.417], [0.009, 0.49, 7.134], [3.778, 7.773, 2.711], [5.833, 3.675, 9.803], [1.446, 4.467, 4.125], [7.927, 9.966, 7.95], [8.295, 3.893, 9.533], [9.611, 5.399, 7.957], [5.604, 3.271, 6.931], [2.625, 9.031, 8.151], [2.548, 1.026, 7.339], [0.631, 3.011, 7.97], [5.426, 0.027, 7.145], [3.225, 3.54, 5.835], [3.58, 3.281, 8.536], [7.503, 6.6, 5.847], [7.887, 3.981, 6.149], [4.625, 7.408, 9.626], [10.093, 0.743, 1.629], [1.079, 2.131, 5.479], [1.557, 6.734, 5.622]], "Si": [[9.653, 7.543, 2.727], [9.491, 1.235, 0.182], [4.423, 2.832, 9.835], [7.201, 3.263, 0.115], [5.136, 6.844, 2.894], [6.974, 10.474, 6.735], [7.28, 7.906, 4.856], [1.089, 1.712, 7.104], [0.712, 5.842, 4.529], [2.127, 3.139, 4.7], [0.653, 7.034, 9.716], [6.782, 2.791, 5.908], [8.367, 5.256, 5.17], [5.906, 7.851, 10.561], [4.11, 3.914, 7.128], [7.496, 6.32, 0.939]], "Sr": [[6.953, 5.405, 8.078], [0.437, 10.22, 4.605]], "Ta": [[0.693, 9.912, 0.95], [9.771, 9.632, 8.198], [2.998, 1.445, 1.712], [6.391, 4.032, 2.993], [0.082, 6.83, 7.012], [3.636, 9.594, 3.232], [10.195, 4.102, 9.238], [6.05, 0.605, 0.574], [3.627, 10.054, 6.88], [3.512, 7.249, 8.084]]}}, "run_times": ["a learned potential's quench at 7 K/ps in LAMMPS, 4 melts to a run, 4 runs (397 to 402 atoms): 2,907 to 3,449 s each on 4 vCPUs (AMD EPYC, Intel Xeon).", "a learned potential's quench of 6 small cells in LAMMPS (82 atoms): 190 s on 4 vCPUs (AMD EPYC).", "r²SCAN relaxation, 6 runs (81 to 82 atoms): 50 to 125 s each on 16 vCPUs (Intel Xeon).", "r²SCAN single point, 6 runs (81 to 82 atoms): 7 to 15 s each on 16 vCPUs (Intel Xeon).", "HSE06 single point, 6 runs (81 to 82 atoms): 20 to 38 s each on 16 vCPUs (Intel Xeon)."]}